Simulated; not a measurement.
{"solid": "NbZn16", "about": "A crystal that was tested as a rival to conductors in their atomic layer deposition. It may be unstable, or no solid at these temperatures. It was relaxed from a database's structure, with no shaking. No other forms were searched, so this needn't be the lowest or the usual one.", "method": "Plane-wave PAW DFT, with no Hubbard U or spin–orbit coupling. rev-vdW-DF2 made the structures, and the other functionals are single points on those. Each energy had a search for lower electronic states, and is extrapolated to no smearing. optB88-vdW is close kin to rev-vdW-DF2, so their agreement shows little, and RPBE has no dispersion, which leaves layered and molecular crystals strained or unbound. Every functional's thermal terms come from rev-vdW-DF2's harmonic phonons (by phonopy), at a fixed volume, with no electronic, magnetic or configurational entropy. Melting, sublimation and other changes of phase are ignored.", "lab_check": "This sort of solid hasn't been checked against measurements here.", "formation_in_eV_an_atom": {"from": "solid Nb and solid Zn", "static_energy": {"rev-vdW-DF2": -0.035, "r²SCAN+rVV10": -0.056, "optB88-vdW": -0.032, "RPBE": -0.031}, "agreement_on_that": "The methods agree on the sign, and range over 0.03 eV an atom, or 65% of their mean.", "enthalpy_at_298_K": {"rev-vdW-DF2": -0.035, "r²SCAN+rVV10": -0.055, "optB88-vdW": -0.032, "RPBE": -0.03}, "free_energy_at_200_°C": {"rev-vdW-DF2": -0.025, "r²SCAN+rVV10": -0.045, "optB88-vdW": -0.022, "RPBE": -0.02}, "free_energy_at_300_°C": {"rev-vdW-DF2": -0.022, "r²SCAN+rVV10": -0.043, "optB88-vdW": -0.019, "RPBE": -0.018}, "free_energy_at_400_°C": {"rev-vdW-DF2": -0.02, "r²SCAN+rVV10": -0.041, "optB88-vdW": -0.017, "RPBE": -0.016}}, "in_rev-vdW-DF2": {"space_group": "Cmcm (63)", "volume_in_Å³_an_atom": 14.92, "shortest_distances_in_Å": {"Nb–Zn": 2.767, "Zn–Zn": 2.497}, "structure": {"cell": {"a_Å": 6.871, "b_Å": 6.871, "c_Å": 11.6, "alpha": 90.0, "beta": 90.0, "gamma": 112.185}, "fractional_positions": "Nb 0.0480 0.9520 0.7500; Nb 0.9520 0.0480 0.2500; Zn 0.7575 0.6493 0.3659; Zn 0.3553 0.9813 0.9305; Zn 0.6185 0.3815 0.9667; Zn 0.0187 0.6447 0.5695; Zn 0.1951 0.4790 0.2500; Zn 0.6493 0.7575 0.8659; Zn 0.3815 0.6185 0.4667; Zn 0.3507 0.2425 0.1341; Zn 0.1759 0.8241 0.3593; Zn 0.9813 0.3553 0.0695; Zn 0.2425 0.3507 0.8659; Zn 0.6447 0.0187 0.4305; Zn 0.8049 0.5210 0.7500; Zn 0.2425 0.3507 0.6341; Zn 0.3815 0.6185 0.0333; Zn 0.3507 0.2425 0.3659; Zn 0.7575 0.6493 0.1341; Zn 0.5210 0.8049 0.2500; Zn 0.0000 0.0000 0.0000; Zn 0.6185 0.3815 0.5333; Zn 0.2906 0.7094 0.7500; Zn 0.4790 0.1951 0.7500; Zn 0.6447 0.0187 0.0695; Zn 0.6493 0.7575 0.6341; Zn 0.1759 0.8241 0.1407; Zn 0.0187 0.6447 0.9305; Zn 0.0000 0.0000 0.5000; Zn 0.9813 0.3553 0.4305; Zn 0.3553 0.9813 0.5695; Zn 0.7094 0.2906 0.2500; Zn 0.8241 0.1759 0.8593; Zn 0.8241 0.1759 0.6407"}, "phonons": {"atoms_in_the_supercell": 102, "highest_in_cm⁻¹_with_no_LO–TO_splitting": 236, "zero_point_energy_in_eV_an_atom": 0.024, "entropy_at_298_K_in_J/K_a_mole_of_formula_units": 688.1}}, "run_times": ["rev-vdW-DF2 relaxation of a crystal (34 atoms): 37 s on 16 vCPUs (AMD EPYC).", "rev-vdW-DF2 single point, with a search for lower electronic states (34 atoms): 51 s on 16 vCPUs (AMD EPYC).", "r²SCAN+rVV10 single point, with a search for lower electronic states (34 atoms): 120 s on 16 vCPUs (AMD EPYC).", "optB88-vdW single point, with a search for lower electronic states (34 atoms): 51 s on 16 vCPUs (AMD EPYC).", "RPBE single point, with a search for lower electronic states (34 atoms): 39 s on 16 vCPUs (AMD EPYC).", "rev-vdW-DF2 forces for phonopy's finite displacements, in the DFT code (102 atoms): 551 s on 16 vCPUs (AMD EPYC)."]}